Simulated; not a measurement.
{"material": "amorphous Mg₄₉Si₄₃La₈ oxynitride with 8% N", "family": "silicate, aluminate and oxynitride glasses", "design": {"Al": 0, "Mg": 49, "Sr": 0, "La": 8, "Y": 0, "Sc": 0, "Ta": 0, "Ti": 0, "nitrogen": 8}, "nominal_atomic_percent": {"Mg": 20.3, "Si": 17.82, "La": 3.31, "O": 53.88, "N": 4.68}, "method": "One small cell of this glass, which a learned potential quenched from the melt. r²SCAN in the DFT code relaxed the atoms without spin, in a cell whose volume the potential had set, and HSE06 was run on the result. A gap lies between a cell's highest filled and lowest empty levels at Γ, so tail and defect states count. The formation energy is from the elements' crystals and O₂ and N₂ molecules, with no correction. The quench is many orders of magnitude faster than any real melt's, and the glass has no hydrogen or pores, so a deposited film may be denser or lighter. This composition may crystallise, unmix or lose nitrogen when it is really melted.", "check_against_measurements": "None of these values has been checked against measurements.", "atoms_in_the_cell": {"La": 4, "Mg": 16, "N": 4, "O": 44, "Si": 14}, "shows_crystalline_order": false, "formation_energy_ev_per_atom": -2.866, "r2scan_gap_ev": 4.06, "hse06_gap_ev": 5.039, "relaxation": {"converged": true, "steps": 7, "energy_change_ev": -0.104, "largest_force_left_ev_per_angstrom": 0.052}, "structure_from_the_learned_potential": {"cubic_cell_side_angstrom": 10.152, "positions_angstrom": {"La": [[5.416, 7.656, 5.648], [4.841, 4.031, 3.156], [2.027, 2.176, 7.547], [0.731, 8.37, 1.184]], "Mg": [[7.444, 7.444, 2.208], [7.356, 7.572, 8.962], [8.485, 2.9, 1.846], [2.213, 4.518, 0.996], [4.504, 9.999, 2.682], [2.1, 0.23, 4.908], [5.431, 10.012, 7.899], [9.693, 7.644, 4.346], [4.399, 6.748, 0.491], [9.905, 8.428, 7.139], [9.458, 2.411, 5.511], [8.876, 3.443, 8.654], [6.072, 1.622, 0.472], [1.464, 6.099, 8.803], [9.675, 5.106, 6.647], [2.162, 6.44, 5.874]], "N": [[9.443, 1.542, 9.442], [6.011, 0.201, 5.897], [8.287, 4.443, 0.449], [3.418, 10.017, 8.448]], "O": [[1.297, 9.815, 6.652], [4.429, 0.598, 0.781], [6.831, 0.79, 8.987], [7.466, 4.0, 7.369], [3.3, 5.996, 1.994], [6.157, 6.084, 9.674], [2.328, 0.497, 2.951], [9.106, 4.279, 4.965], [8.388, 6.399, 3.568], [0.288, 2.002, 1.871], [2.502, 3.253, 2.584], [1.664, 0.411, 0.245], [3.204, 8.001, 6.54], [8.491, 0.91, 6.895], [1.499, 3.043, 9.922], [2.346, 5.081, 7.274], [9.128, 9.092, 2.664], [1.391, 8.034, 8.514], [5.759, 3.572, 0.847], [6.57, 9.161, 2.858], [9.541, 5.731, 8.575], [8.605, 7.187, 0.516], [3.525, 1.249, 5.786], [0.928, 1.926, 4.494], [5.026, 1.561, 3.632], [8.171, 0.8, 4.32], [8.743, 9.082, 8.63], [0.702, 5.856, 0.585], [6.611, 5.296, 5.187], [5.012, 5.238, 7.139], [0.06, 3.252, 7.138], [6.035, 8.162, 7.696], [0.258, 6.837, 6.024], [3.342, 5.5, 9.506], [1.459, 7.459, 3.353], [8.375, 8.704, 5.666], [6.137, 5.911, 1.962], [3.199, 8.454, 0.607], [5.532, 3.024, 5.669], [7.61, 1.158, 1.741], [3.926, 3.16, 8.25], [3.498, 5.962, 4.54], [7.353, 3.825, 3.166], [4.018, 8.259, 3.523]], "Si": [[9.286, 5.754, 0.066], [7.921, 4.959, 4.14], [2.402, 8.959, 7.585], [6.616, 4.971, 0.645], [5.048, 1.46, 5.256], [1.589, 1.966, 2.995], [8.4, 0.526, 8.584], [7.867, 0.01, 2.851], [3.048, 6.964, 3.299], [6.193, 4.289, 6.481], [0.653, 1.753, 0.238], [7.684, 0.02, 5.718], [3.743, 4.735, 8.101], [3.257, 9.966, 10.129]]}}, "structure_relaxed_by_dft": {"cubic_cell_side_angstrom": 10.152, "positions_angstrom": {"La": [[5.442, 7.641, 5.661], [4.855, 4.016, 3.169], [2.034, 2.16, 7.53], [0.741, 8.382, 1.191]], "Mg": [[7.447, 7.413, 2.225], [7.349, 7.552, 8.956], [8.48, 2.902, 1.878], [2.209, 4.518, 1.007], [4.439, 10.025, 2.67], [2.1, 0.214, 4.898], [5.436, 10.024, 7.875], [9.681, 7.653, 4.358], [4.385, 6.741, 0.47], [9.922, 8.441, 7.143], [9.459, 2.422, 5.543], [8.83, 3.427, 8.639], [6.067, 1.632, 0.456], [1.464, 6.103, 8.807], [9.827, 5.101, 6.65], [2.198, 6.442, 5.876]], "N": [[9.45, 1.527, 9.429], [6.021, 0.2, 5.882], [8.284, 4.442, 0.455], [3.434, 10.007, 8.447]], "O": [[1.314, 9.797, 6.644], [4.433, 0.601, 0.775], [6.834, 0.795, 8.974], [7.358, 3.901, 7.441], [3.294, 6.005, 1.972], [6.163, 6.077, 9.674], [2.344, 0.512, 2.958], [9.142, 4.298, 5.013], [8.37, 6.404, 3.615], [0.286, 2.005, 1.878], [2.506, 3.249, 2.59], [1.669, 0.427, 0.242], [3.222, 8.003, 6.529], [8.518, 0.909, 6.885], [1.467, 3.073, 9.926], [2.302, 5.06, 7.268], [9.137, 9.102, 2.666], [1.394, 8.034, 8.509], [5.751, 3.583, 0.859], [6.578, 9.141, 2.819], [9.536, 5.732, 8.569], [8.6, 7.183, 0.517], [3.529, 1.233, 5.757], [0.93, 1.922, 4.507], [5.037, 1.564, 3.612], [8.165, 0.814, 4.294], [8.722, 9.064, 8.606], [0.702, 5.868, 0.575], [6.638, 5.29, 5.247], [4.973, 5.256, 7.129], [0.054, 3.243, 7.178], [6.026, 8.165, 7.706], [0.297, 6.859, 6.014], [3.328, 5.514, 9.478], [1.468, 7.48, 3.333], [8.383, 8.72, 5.657], [6.133, 5.91, 1.959], [3.184, 8.475, 0.626], [5.475, 3.034, 5.649], [7.606, 1.166, 1.73], [3.932, 3.167, 8.252], [3.49, 5.962, 4.511], [7.382, 3.822, 3.212], [4.014, 8.269, 3.51]], "Si": [[9.285, 5.754, 0.058], [7.94, 4.958, 4.197], [2.417, 8.95, 7.585], [6.613, 4.972, 0.65], [5.05, 1.449, 5.234], [1.591, 1.968, 3.006], [8.4, 0.509, 8.584], [7.855, 0.006, 2.829], [3.057, 6.973, 3.281], [6.149, 4.262, 6.509], [0.646, 1.765, 0.236], [7.701, 0.046, 5.701], [3.718, 4.732, 8.084], [3.264, 9.978, 10.121]]}}, "run_times": ["a learned potential's quench at 7 K/ps in LAMMPS, 4 melts to a run, 4 runs (398 to 401 atoms): 3,620 to 4,806 s each on 4 vCPUs (AMD EPYC, Intel Xeon).", "a learned potential's quench of 6 small cells in LAMMPS (82 atoms): 307 s on 4 vCPUs (AMD EPYC).", "r²SCAN relaxation, 6 runs (77 to 82 atoms): 19 to 91 s each on 16 vCPUs (AMD EPYC).", "r²SCAN single point, 6 runs (77 to 82 atoms): 5 to 11 s each on 16 vCPUs (AMD EPYC, Intel Xeon).", "HSE06 single point, 6 runs (77 to 82 atoms): 11 to 69 s each on 16 vCPUs (AMD EPYC, Intel Xeon)."]}